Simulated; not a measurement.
{"material": "I4₁/amd CaCrO₄(100) on P-3m1 HfS₂(0001)", "family": "junctions of semiconductors and insulators", "design": {"substrate": "HfS2", "film": "CaCrO4", "fit": 1}, "method": "One abrupt interface between two stoichiometric slabs in vacuum, at 0 K, with the film strained to the substrate. Indices are on the axes of each space group's standard setting. Each crystal was relaxed beforehand in r²SCAN+rVV10 in VASP. The learned potential PET-MAD ranked its faces and endings, and with D3 chose the arrangement, and but for magnetic metals and some other magnets set the film's thinning and inner displacements and each slab's far face, which DFT holds as they are. r²SCAN+rVV10 in our DFT code (PAW, 480 eV, dipole correction) relaxed up to 6 Å on each side of the interface, and the same atoms of each slab alone, for up to three pairs of endings. The values are those of the pair with the highest work of separation less the cost of its two cuts, which is the potential's less what the bare slabs gain in DFT. Band edges are those of the unstrained bulk crystals in HSE06, plus any spin–orbit shift from r²SCAN in VASP, lined up by the atoms' potentials in each slab's middle, and followed to the interface along any field there.", "check_against_measurements": {"summary": "The valence offsets were compared with published measurements on 103 pairs, whatever face was measured, and the conduction offsets on 40, many of them derived from measured gaps. They were 0.91 and 0.93 eV off (root mean square). Half of the valence offsets were within 0.38 eV, but 19 missed by over 1 eV, and the worst by 3.9 eV. Sorted afterwards, those with a face that is said to be made neutral by a partly filled plane, or with a warning of a field, did no better than predicting no change, and those with a gap of over 6 eV were about 1.2 eV off. The work and the dipole are unchecked. About a fifth of the library was added after this comparison: most of its magnets, ordered alloys and semimetals, every crystal of over 24 atoms, and those with Pr, Nd or a noble gas.", "properties": {"valence offset": {"bar": "missed, with a mean error in a change of 0.92 eV, against a bar of 0.35 and 1.76 for predicting no change", "least_change_taken_as_resolved": "0.95 eV"}, "conduction offset": {"bar": "missed, with a mean error in a change of 0.70 eV, against a bar of 0.35 and 1.42 for predicting no change", "least_change_taken_as_resolved": "0.95 eV"}}}, "known_limit": "Our DFT code often warns that a k-mesh, which is shifted off Γ, lacks the crystal's symmetry. For 107 bulk crystals with that warning, the HSE06 gaps were within 0.1 eV of VASP's. Its effect on the slabs is untested.", "warnings": ["Nothing tests how far the two crystals would react in time, or whether this interface could be grown. Other faces, endings or oxygen contents can give very different values."], "substrate": {"formula": "HfS2", "space_group": "P-3m1", "lattice_lengths_A": [3.63, 3.63, 5.885], "face": "(0001)", "cells_in_the_ending": 1, "outer_planes_before_relaxing": "S, Hf at 1.4 Å, S at 2.9 Å", "on_the_relaxed_bare_face": "each element's outermost atom lies at a depth of 0.0 Å for S and 1.4 Å for Hf", "hse06_gap_eV": 1.85, "r2scan_rvv10_gap_without_spin_orbit_coupling_eV": 1.33, "spin_orbit_coupling_included": true, "bare_ionisation_energy_eV": 6.81, "bare_electron_affinity_eV": 4.96}, "film": {"formula": "CaCrO4", "space_group": "I4_1/amd", "lattice_lengths_A": [7.217, 7.217, 6.256], "face": "(100)", "cells_in_the_ending": 1, "outer_planes_before_relaxing": "O₂, Ca₂Cr₂O₄ at 1.3 Å, O₂ at 2.6 Å", "on_the_relaxed_bare_face": "each element's outermost atom lies at a depth of 0.0 Å for O, 1.2 Å for Cr and 1.3 Å for Ca", "note": "The lattice lengths are the unstrained crystal's, and the bare levels the strained film's.", "hse06_gap_eV": 3.56, "r2scan_rvv10_gap_without_spin_orbit_coupling_eV": 2.47, "spin_orbit_coupling_included": false, "bare_ionisation_energy_eV": 8.58, "bare_electron_affinity_eV": 5.02}, "fit": "1 cell of CaCrO₄(100) on 4 of HfS₂(0001), with [001] along [1-100], in 45.6 Å² and 108 atoms; the film is strained by +0.6% and +0.5% in the plane and +0.0% along its normal", "values": {"valence_offset_eV": -1.52, "conduction_offset_eV": 0.19, "work_of_separation_J_per_m2": 0.28, "shortest_distance_across_A": 2.96, "interface_dipole_eV": 0.24, "alignment": "straddling (type I), with the lower conduction edge in HfS₂ and the higher valence edge in HfS₂"}, "standard_errors": {}, "definitions": {"valence_offset_eV": "The film's valence edge less the substrate's.", "conduction_offset_eV": "The film's conduction edge less the substrate's.", "work_of_separation_J_per_m2": "The energy to part the interface into two relaxed slabs, with the film still strained.", "shortest_distance_across_A": "The shortest distance between an atom of the substrate and one of the film.", "interface_dipole_eV": "How far joining raises the film's levels against the substrate's, from where a common vacuum level puts them."}, "search": ["the learned potential PET-MAD, with D3's dispersion, relaxed 32 placings, and has a work of separation of 0.32 J/m² for this one", "HfS₂ ends, before relaxing and in one cell of its face, in S, Hf at 1.4 Å, S at 2.9 Å", "CaCrO₄ ends, before relaxing and in one cell of its face, in O₂, Ca₂Cr₂O₄ at 1.3 Å, O₂ at 2.6 Å"], "other_endings": [], "bonding": "shortest distance across 2.96 Å (O–S, the film's atom first); contacts within 1.17 times their covalent radii and 0.7 Å of both atoms' shortest: none", "structure": {"cell_A": [[0.0, 6.287, 0.0], [-7.26, 0.0, 0.0], [0.0, 0.0, 53.76]], "symbols": "S Hf S S Hf S S Hf S S Hf S S Hf S S Hf S S Hf S S Hf S S Hf S S Hf S S Hf S S Hf S S Hf S S Hf S S Hf S S Hf S O O Ca Ca Cr Cr O O O O O O O O Ca Ca Cr Cr O O O O O O O O Ca Ca Cr Cr O O O O O O O O Ca Ca Cr Cr O O O O O O O O Ca Ca Cr Cr O O O O O O", "substrate_atoms": 48, "positions_from_the_learned_potential_A": [[-1.82, 1.04, 7.07], [-3.64, 6.27, 8.51], [-3.63, 2.09, 9.94], [-1.81, 1.05, 12.95], [-3.63, 6.29, 14.39], [-3.63, 2.1, 15.82], [-1.81, 1.05, 18.84], [-3.63, 6.29, 20.27], [-3.63, 2.1, 21.71], [-1.82, 1.02, 24.72], [-3.63, 0.01, 26.18], [-3.63, 2.11, 27.55], [-3.63, 4.18, 7.07], [-5.45, 3.13, 8.51], [-5.45, 5.23, 9.94], [-3.63, 4.19, 12.95], [-5.44, 3.14, 14.39], [-5.44, 5.24, 15.82], [-3.63, 4.19, 18.84], [-5.44, 3.14, 20.27], [-5.44, 5.24, 21.71], [-3.63, 4.21, 24.71], [-5.45, 3.14, 26.12], [-5.45, 5.22, 27.61], [-5.45, 1.04, 7.07], [-0.01, 6.27, 8.51], [-0.0, 2.09, 9.94], [-5.44, 1.05, 12.95], [0.0, 0.0, 14.39], [-7.26, 2.1, 15.82], [-5.44, 1.05, 18.84], [0.0, 0.0, 20.27], [-7.26, 2.1, 21.71], [-5.45, 1.03, 24.73], [-0.0, 0.01, 26.18], [-0.0, 2.11, 27.55], [-0.0, 4.18, 7.07], [-1.82, 3.13, 8.51], [-1.82, 5.23, 9.94], [-0.0, 4.19, 12.95], [-1.81, 3.14, 14.39], [-1.81, 5.24, 15.82], [-0.0, 4.19, 18.84], [-1.81, 3.14, 20.27], [-1.81, 5.24, 21.71], [-0.0, 4.21, 24.71], [-1.82, 3.13, 26.13], [-1.82, 5.22, 27.62], [-1.82, 1.21, 46.69], [-5.45, 1.63, 46.69], [-5.45, 3.72, 45.34], [-1.82, 5.41, 45.34], [-1.82, 2.24, 45.46], [-5.44, 0.6, 45.46], [-3.12, 3.26, 45.51], [-4.14, 5.87, 45.51], [-0.51, 3.26, 45.5], [-6.75, 5.87, 45.5], [-5.43, 1.58, 44.12], [-1.83, 1.27, 44.12], [-5.45, 4.34, 43.11], [-1.82, 4.8, 43.11], [-1.82, 0.64, 41.85], [-5.44, 2.21, 41.84], [-5.46, 5.36, 41.82], [-1.8, 3.78, 41.82], [-6.75, 0.08, 41.85], [-0.51, 2.77, 41.85], [-4.14, 0.04, 41.8], [-3.12, 2.81, 41.8], [-1.74, 4.77, 40.52], [-5.52, 4.37, 40.52], [-1.89, 1.22, 39.56], [-5.37, 1.62, 39.56], [-5.44, 3.78, 38.23], [-1.82, 5.35, 38.24], [-1.8, 2.2, 38.24], [-5.47, 0.65, 38.24], [-3.08, 3.2, 38.24], [-4.18, 5.94, 38.23], [-0.48, 3.2, 38.24], [-6.79, 5.93, 38.23], [-5.37, 1.63, 36.91], [-1.89, 1.23, 36.91], [-5.52, 4.37, 35.95], [-1.74, 4.77, 35.95], [-1.82, 0.64, 34.64], [-5.44, 2.21, 34.64], [-5.46, 5.36, 34.65], [-1.8, 3.78, 34.65], [-6.75, 0.08, 34.62], [-0.51, 2.77, 34.62], [-4.15, 0.04, 34.67], [-3.12, 2.81, 34.67], [-1.82, 4.79, 33.35], [-5.45, 4.34, 33.35], [-1.84, 1.27, 32.37], [-5.42, 1.58, 32.38], [-5.44, 3.72, 31.12], [-1.82, 5.4, 31.1], [-1.82, 2.24, 31.04], [-5.44, 0.6, 31.06], [-3.12, 3.26, 30.95], [-4.14, 5.87, 30.99], [-0.51, 3.25, 30.98], [-6.75, 5.87, 31.01], [-5.45, 1.64, 29.83], [-1.81, 1.2, 29.81]], "relaxed_positions_A": [[-1.82, 1.04, 7.07], [-3.64, 6.27, 8.51], [-3.63, 2.09, 9.94], [-1.81, 1.05, 12.95], [-3.63, 6.29, 14.39], [-3.63, 2.1, 15.82], [-1.81, 1.05, 18.84], [-3.63, 6.29, 20.27], [-3.63, 2.1, 21.71], [-1.82, 1.01, 24.71], [-3.63, -0.0, 26.17], [-3.63, 2.11, 27.55], [-3.63, 4.18, 7.07], [-5.45, 3.13, 8.51], [-5.45, 5.23, 9.94], [-3.63, 4.19, 12.95], [-5.44, 3.14, 14.39], [-5.44, 5.24, 15.82], [-3.63, 4.19, 18.84], [-5.44, 3.14, 20.27], [-5.44, 5.24, 21.71], [-3.63, 4.21, 24.7], [-5.45, 3.13, 26.11], [-5.45, 5.21, 27.61], [-5.45, 1.04, 7.07], [-0.01, 6.27, 8.51], [-0.0, 2.09, 9.94], [-5.44, 1.05, 12.95], [0.0, 0.0, 14.39], [-7.26, 2.1, 15.82], [-5.44, 1.05, 18.84], [0.0, 0.0, 20.27], [-7.26, 2.1, 21.71], [-5.45, 1.02, 24.71], [-0.0, -0.0, 26.17], [-0.01, 2.11, 27.55], [-0.0, 4.18, 7.07], [-1.82, 3.13, 8.51], [-1.82, 5.23, 9.94], [0.0, 4.19, 12.95], [-1.81, 3.14, 14.39], [-1.81, 5.24, 15.82], [0.0, 4.19, 18.84], [-1.81, 3.14, 20.27], [-1.81, 5.24, 21.71], [-0.0, 4.2, 24.7], [-1.82, 3.13, 26.11], [-1.82, 5.21, 27.61], [-1.82, 1.21, 46.7], [-5.45, 1.63, 46.7], [-5.45, 3.72, 45.34], [-1.82, 5.41, 45.35], [-1.82, 2.24, 45.47], [-5.44, 0.6, 45.46], [-3.12, 3.27, 45.52], [-4.14, 5.87, 45.52], [-0.51, 3.26, 45.51], [-6.75, 5.87, 45.5], [-5.43, 1.58, 44.13], [-1.83, 1.27, 44.13], [-5.45, 4.34, 43.12], [-1.82, 4.8, 43.12], [-1.82, 0.64, 41.85], [-5.44, 2.21, 41.85], [-5.46, 5.36, 41.83], [-1.8, 3.78, 41.83], [-6.75, 0.08, 41.86], [-0.51, 2.77, 41.86], [-4.14, 0.04, 41.81], [-3.12, 2.81, 41.81], [-1.74, 4.77, 40.53], [-5.52, 4.37, 40.52], [-1.89, 1.22, 39.57], [-5.37, 1.62, 39.57], [-5.44, 3.78, 38.24], [-1.82, 5.35, 38.24], [-1.8, 2.2, 38.24], [-5.47, 0.65, 38.24], [-3.08, 3.2, 38.24], [-4.18, 5.94, 38.24], [-0.48, 3.2, 38.24], [-6.79, 5.93, 38.24], [-5.37, 1.63, 36.92], [-1.89, 1.23, 36.91], [-5.52, 4.37, 35.96], [-1.74, 4.77, 35.96], [-1.82, 0.64, 34.64], [-5.44, 2.22, 34.65], [-5.46, 5.36, 34.66], [-1.8, 3.78, 34.65], [-6.75, 0.08, 34.62], [-0.51, 2.77, 34.62], [-4.14, 0.04, 34.68], [-3.12, 2.81, 34.68], [-1.82, 4.8, 33.36], [-5.44, 4.34, 33.36], [-1.84, 1.27, 32.38], [-5.42, 1.58, 32.39], [-5.44, 3.73, 31.12], [-1.81, 5.41, 31.1], [-1.82, 2.25, 31.05], [-5.44, 0.6, 31.07], [-3.12, 3.27, 30.96], [-4.14, 5.87, 31.0], [-0.51, 3.26, 30.99], [-6.75, 5.88, 31.02], [-5.45, 1.64, 29.84], [-1.81, 1.21, 29.82]], "largest_force_eV_per_A": 0.035}, "notes_on_the_results": {"warnings": ["In the slab of CaCrO₄, the elements' potentials have shifted from the bulk's by amounts that differ by 0.26 eV, and their mean places its edges."]}, "run_times": ["structure search with the learned potential PET-MAD and D3 (108 atoms): 249 s on 16 vCPUs (AMD EPYC).", "r²SCAN+rVV10 potentials and edges of a bulk crystal in our DFT code, 2 runs (3 to 12 atoms): 5 to 6 s each on 16 vCPUs (AMD EPYC, Intel Xeon).", "HSE06 band edges of a bulk crystal in our DFT code, 2 runs (3 to 12 atoms): 8 to 11 s each on 16 vCPUs (AMD EPYC, Intel Xeon).", "r²SCAN+rVV10 relaxation of a slab in our DFT code, 3 runs (48 to 108 atoms): 17 to 137 s each on 16 vCPUs (AMD EPYC).", "r²SCAN+rVV10 single point of a slab in our DFT code, 3 runs (48 to 108 atoms): 15 to 156 s each on 16 vCPUs (AMD EPYC, Intel Xeon)."]}